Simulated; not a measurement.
{"material": "A monolayer of CuSbP₂Se₆, of CuInP₂S₆'s type, with 180° walls", "series": ["180° walls in monolayers of CuInP₂S₆'s type, with X, Sb and Se: the element X changes", "180° walls in monolayers of CuInP₂S₆'s type, with Cu, X and Se: the element X changes", "180° walls in monolayers of CuInP₂S₆'s type, with Cu, Sb and X: the element X changes"], "method": "Plane-wave PAW DFT in VASP, with static nuclei and no spin or spin–orbit coupling, for a free-standing layer. The layer's type of structure is assumed, and it may never have been made in that form. Stripes of the two polarities, with two uncharged walls along the first lattice vector, are relaxed in r²SCAN+rVV10, PBEsol and LDA, each on its own uniform layer's lattice, at 600 eV and 5×2 k-points in the wider cell. The starts aren't shaken, so a wall may be at a minimum or at the top of its barrier to motion, and no reconstruction was searched for. The FFT grids are set by hand, so that compared runs share them, and VASP warns wherever one is under its accurate size.", "definitions": "The cell is hexagonal, with 10 atoms. The polar shift is the height of the mobile ion (Cu or Ag) over the middle of the chalcogens' two planes. A wall's energy is half the stripes' over the uniform layer's in the same cell, per length, and is negative if stripes are preferred. The stripes' stray fields and the layer's bending add to it, so it goes on changing with their width. It's a lone wall's only where the stripes reach nearly the whole uniform shift. Its width is twice the uniform shift over the steepest gradient between rows, and so can't be much under their spacing.", "known_errors": ["These walls weren't checked against measurements. Their energy follows the depth of the polar well, which differs widely between the methods."], "doubts": ["Some of these results are doubtful; see the notes after them."], "walls that start between two rows of mobile ions, in a period of 2 cells": {"they_relax_to_another_form": {"change": "The layer buckles, and mobile ions leave their usual sites or the other metal gains a seventh neighbour.", "its_energy_over_the_uniform_layer's_meV_per_cell": {"r²SCAN+rVV10": -50.7, "PBEsol": -102.3, "LDA": -105.3}}}, "walls that start between two rows of mobile ions, in a period of 4 cells": {"they_relax_to_another_form": {"change": "The layer buckles, and mobile ions leave their usual sites or the other metal gains a seventh neighbour.", "its_energy_over_the_uniform_layer's_meV_per_cell": {"PBEsol": -61.1, "LDA": -80.7}}, "energy_of_a_wall_meV_per_A": {"r²SCAN+rVV10": -1.43}, "width_A": {"r²SCAN+rVV10": 6.0}, "share_of_the_uniform_shift_that_the_stripes_reach": {"r²SCAN+rVV10": 0.97}, "r²SCAN+rVV10": {"distance_between_walls_A": 11.3, "polar_shift_of_each_row_A": [-1.211, 1.235, 1.211, -1.235], "polar_shift_with_no_walls_A": 1.272}}, "r²SCAN+rVV10_structure_of_the_wider_stripes_with_walls_between_two_rows_of_mobile_ions": {"cell_A": [[5.6438, -3.2585, 0.0], [22.5753, 13.0339, 0.0], [0.0, 0.0, 18.0]], "fractional_positions": {"Cu": "0.3561 0.0809 0.4270; 0.3181 0.3361 0.5839; 0.3202 0.5809 0.5730; 0.3376 0.8361 0.4161", "Sb": "0.6676 0.1644 0.5098; 0.6561 0.4173 0.5010; 0.6749 0.6644 0.4902; 0.6749 0.9173 0.4990", "P": "0.0187 0.9986 0.5509; 0.0117 0.0011 0.4256; 0.9981 0.2495 0.5744; 0.0011 0.2508 0.4496; 0.9838 0.5011 0.5744; 0.9868 0.4986 0.4491; 0.9957 0.7508 0.5504; 0.0039 0.7495 0.4256", "Se": "0.0713 0.0709 0.5865; 0.6944 0.0847 0.3898; 0.6730 0.0114 0.5827; 0.9894 0.9240 0.3843; 0.3153 0.9110 0.5786; 0.3413 0.9970 0.3857; 0.9694 0.3342 0.6123; 0.6659 0.3257 0.4137; 0.6714 0.2483 0.6111; 0.9972 0.1699 0.4101; 0.3061 0.1694 0.6111; 0.3132 0.2548 0.4174; 0.9666 0.5847 0.6102; 0.6449 0.5709 0.4135; 0.6708 0.4970 0.6143; 0.0407 0.4110 0.4214; 0.3145 0.4240 0.6157; 0.2812 0.5115 0.4173; 0.0314 0.8257 0.5863; 0.6938 0.8342 0.3877; 0.6677 0.7548 0.5826; 0.0163 0.6694 0.3888; 0.3232 0.6699 0.5899; 0.3355 0.7483 0.3889"}}, "notes_on_the_results": {"doubts": ["In PBEsol and LDA the wider stripes relax to another form, so no wall is given for those."]}, "run_times": ["r²SCAN+rVV10 relaxation in VASP, 2 runs (10 atoms): 722 to 1,274 s each on 16 vCPUs (AMD EPYC, Intel Xeon).", "r²SCAN+rVV10 relaxation in VASP, 10 runs (10 to 40 atoms): 422 to 10,166 s each on 32 vCPUs (AMD EPYC).", "PBEsol relaxation in VASP (10 atoms): 1,113 s on 8 vCPUs (Intel Xeon).", "PBEsol relaxation in VASP (10 atoms): 728 s on 16 vCPUs (AMD EPYC).", "PBEsol relaxation in VASP, 10 runs (20 to 40 atoms): 163 to 4,626 s each on 32 vCPUs (AMD EPYC, Intel Xeon).", "LDA relaxation in VASP (10 atoms): 1,156 s on 8 vCPUs (Intel Xeon).", "LDA relaxation in VASP (10 atoms): 524 s on 16 vCPUs (AMD EPYC).", "LDA relaxation in VASP, 12 runs (20 to 40 atoms): 137 to 4,213 s each on 32 vCPUs (AMD EPYC)."]}